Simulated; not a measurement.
{"subject": "Segregation of Ta to the (11-22)[1-100] symmetric tilt boundary of Ru (hcp)", "series": ["Guests at the (11-22)[1-100] symmetric tilt boundary of Ru (hcp), in which the guest changes", "Ta at the grain boundaries of Ru (hcp), in which the boundary changes", "Ta at the (11-22)[1-100] symmetric tilt boundary of hcp metals, in which the host changes"], "method": "Plane-wave PAW r²SCAN, at a cutoff of 450 eV, with no spin–orbit coupling, zero-point energy or entropy. The periodic cell has 176 sites and one guest for every 0.95 nm² of the boundary, 10.1 Å from its images. Its size is fixed, and its second boundary, whose atoms are held, is 12.7 Å away. The learned potential PET-MAD proposed forms at the boundary from 19 starts. r²SCAN relaxed 4 of those forms, mostly the likeliest to be lowest. The perfect crystal, in a cell of 96 sites, was searched likewise. The starts had the guest both on sites and in holes, and an atom that it replaces goes to the perfect crystal. A guest beside a vacancy wasn't tried, and a large one may lie lower there. Relaxations ran to 0.015 eV/Å, looser than the program's default, on 4 k-points with a Gaussian smearing of 0.25 eV. Each energy is a single point on 25 k-points, at a smearing of 0.15 eV, with a search for lower electronic states, extrapolated to no smearing. In those the program solves a few k-points and interpolates to the rest, which isn't its default, and the search's trials take a coarser mesh. The other cells' meshes are about as dense. The other methods are such single points on r²SCAN's lowest structures, scaled to their own volume of Ru: PBEsol (360 eV, lengths × 0.9954) and RPBE (360 eV, lengths × 1.0116). Neighbours are an element's atoms up to 1.25 times as far as its nearest. A segregation energy is a form's energy less that of the guest's lowest form in the perfect crystal, so a negative one means that the boundary binds it. Whether the guest would dissolve or precipitate isn't tested.", "known_errors": "In our tests on 14 cases in metals, twice the area moved the lowest segregation energy by 0.04 eV on average (6% of the mean size, and at most 0.20 eV), and the change in the work of separation by 0.05 eV on average (5% of the mean size, and at most 0.39 eV). Harder searches on other potentials found a form over 0.05 eV lower, in the bulk or at the boundary, in none of 40 random cases, and on the faces in 1 of 40.", "lab_check": "This sort missed its lab check, of segregation energies in metals. Differences between guests' enthalpies in one metal were off by 0.43 eV, or 139% of their measured size. The median of three of our higher-energy boundaries stood for a polycrystal. Ours is the lowest site's energy at 0 K, while a measurement is made hot, and averages over many sites.", "clean_boundary": {"method": "r²SCAN", "crystal": "hcp", "disorientation_deg": 64.8, "energy_J_m2": 0.768, "excess_volume_A": 0.13, "work_of_separation_J_m2": 6.07, "roomiest_hole_radius_A": 2.03, "roomiest_hole_radius_in_the_bulk_A": 1.89, "repeat_in_coincidence_cells": 1, "found_by": "A search of 2,347 trials on interatomic potentials, ranked by the learned PET-MAD, varied the grains' slide, the boundary's number of atoms and its repeat, at the crystal's composition. r²SCAN relaxed the lowest candidates, and this is the lowest of those that ended soundly, or the simplest that ties with it."}, "in_the_perfect_crystal": [{"form": "in place of Ru", "r²SCAN": {"site_without_the_guest": {"neighbours": "12 Ru at a mean 2.67 Å", "Voronoi_volume_A3": 13.5}, "guest_to_neighbours_A": {"Ru": [2.68, 2.68, 2.68, 2.68, 2.68, 2.68, 2.74, 2.74, 2.74, 2.74, 2.74, 2.74]}, "guest_Voronoi_volume_A3": 14.0, "largest_move_of_the_host_A": 0.03, "guest_Bader_charge_e": 1.4}}], "at_the_boundary": [{"form": "in place of Ru, on the plane (the roomiest site)", "such_places_per_nm2": 8.46, "r²SCAN": {"site_without_the_guest": {"neighbours": "12 Ru at a mean 2.71 Å", "Voronoi_volume_A3": 14.2}, "guest_to_neighbours_A": {"Ru": [2.67, 2.72, 2.72, 2.72, 2.73, 2.74, 2.75, 2.75, 2.75, 2.75, 2.8, 2.8]}, "guest_Voronoi_volume_A3": 14.8, "largest_move_of_the_host_A": 0.06, "guest_Bader_charge_e": 1.41, "segregation_energy_eV": -0.34}}, {"form": "in place of Ru, 1.2 Å from the plane", "such_places_per_nm2": 16.92, "r²SCAN": {"site_without_the_guest": {"neighbours": "11 Ru at a mean 2.66 Å", "Voronoi_volume_A3": 13.8}, "guest_to_neighbours_A": {"Ru": [2.52, 2.66, 2.68, 2.68, 2.7, 2.71, 2.71, 2.72, 2.74, 2.74, 2.81]}, "guest_Voronoi_volume_A3": 14.5, "largest_move_of_the_host_A": 0.07, "guest_Bader_charge_e": 1.39, "segregation_energy_eV": -0.12}}, {"form": "in place of Ru, 2.3 Å from the plane", "such_places_per_nm2": 16.92, "r²SCAN": {"site_without_the_guest": {"neighbours": "12 Ru at a mean 2.68 Å", "Voronoi_volume_A3": 13.6}, "guest_to_neighbours_A": {"Ru": [2.65, 2.68, 2.69, 2.69, 2.7, 2.71, 2.71, 2.72, 2.74, 2.76, 2.76, 2.77]}, "guest_Voronoi_volume_A3": 14.1, "largest_move_of_the_host_A": 0.05, "guest_Bader_charge_e": 1.39, "segregation_energy_eV": -0.12}}, {"form": "in place of Ru, 3.5 Å from the plane (the tightest site)", "such_places_per_nm2": 16.92, "r²SCAN": {"site_without_the_guest": {"neighbours": "12 Ru at a mean 2.67 Å", "Voronoi_volume_A3": 13.4}, "guest_to_neighbours_A": {"Ru": [2.66, 2.66, 2.67, 2.68, 2.68, 2.69, 2.71, 2.72, 2.73, 2.73, 2.74, 2.76]}, "guest_Voronoi_volume_A3": 13.9, "largest_move_of_the_host_A": 0.04, "guest_Bader_charge_e": 1.4, "segregation_energy_eV": -0.03}}], "lowest_form": {"segregation_energy_eV": {"r²SCAN": -0.34, "PBEsol": -0.37, "RPBE": -0.33}, "agreement": "The methods agree on the sign. In r²SCAN, PBEsol and RPBE the boundary binds the guest. They span 0.04 eV, or 11% of the largest."}, "cohesion": {"method": "The cell is parted at the weakest cut that was found for the clean boundary (others may be as weak) by 13 Å of vacuum, with a dipole correction, and relaxed. The change in the work of separation is the guest's energy on the faces less that in its lowest form at the boundary (Rice and Wang's measure), so a positive one strengthens it and a negative one embrittles it. This is ideal brittle parting, with no plasticity, and it matters only as far as the guest gathers there. r²SCAN relaxed 3 of the potential's forms on the faces.", "lab_check": "This sort passed its lab check, of the sign of a guest's effect on cohesion in metals. Most of those measurements are loose, and the size of the change is unchecked.", "doubts": ["Some of these results are doubtful; see the notes after them."], "with_the_guest_in_its_lowest_form_on_or_just_under_either_face": {"form": "in place of Ru, 2.1 Å beneath the outermost plane of a face", "r²SCAN": {"site_without_the_guest": {"neighbours": "12 Ru at a mean 2.66 Å", "Voronoi_volume_A3": 13.2}, "guest_to_neighbours_A": {"Ru": [2.54, 2.6, 2.68, 2.68, 2.69, 2.7, 2.71, 2.72, 2.72, 2.75, 2.76, 2.77]}, "guest_Voronoi_volume_A3": 13.8, "largest_move_of_the_host_A": 0.08, "guest_Bader_charge_e": 1.45, "change_in_work_function_eV": 0.0, "segregation_energy_eV": -0.4}, "change_in_work_of_separation_eV_per_guest": {"r²SCAN": -0.06, "PBEsol": -0.02, "RPBE": -0.04}, "at_this_coverage": {"r²SCAN": {"J_m2": -0.01, "percent_of_the_clean_work": -0.2}}, "agreement": "In r²SCAN it lowers the work of separation of the boundary. In PBEsol and RPBE the value is within 0.05 eV of zero. They span 0.04 eV, or 67% of the largest."}, "with_the_guest_left_where_that_cut_finds_it": {"form": "in place of Ru, in the outermost plane of a face", "r²SCAN": {"site_without_the_guest": {"neighbours": "7 Ru at a mean 2.61 Å"}, "guest_to_neighbours_A": {"Ru": [2.6, 2.63, 2.64, 2.65, 2.66, 2.7, 2.74]}, "largest_move_of_the_host_A": 0.06, "guest_Bader_charge_e": 1.12, "change_in_work_function_eV": -0.12, "segregation_energy_eV": -0.14}, "change_in_work_of_separation_eV_per_guest": {"r²SCAN": 0.2, "PBEsol": 0.1, "RPBE": 0.27}, "at_this_coverage": {"r²SCAN": {"J_m2": 0.03, "percent_of_the_clean_work": 0.6}}, "agreement": "The methods agree on the sign. In r²SCAN, PBEsol and RPBE it raises the work of this parting, which isn't the easiest. They span 0.17 eV, or 63% of the largest."}, "notes_on_the_results": {"doubts": ["In r²SCAN, on the faces, the cell without the guest is magnetic, which may be an artefact."]}}, "structure": {"about": "The lowest form at the boundary, relaxed in r²SCAN, in Å, from the guest outwards. The boundary is normal to z.", "cell": [[9.367, 5.048, 0.0], [0.0, 10.095, 0.0], [0.0, 0.0, 25.381]], "atoms": "Ta 0.00 0.00 0.00; Ru -0.87 -2.52 0.00; Ru -0.84 1.13 2.33; Ru -0.84 1.13 -2.33; Ru 1.54 1.86 1.26; Ru 1.54 1.86 -1.27; Ru 2.34 -0.69 -1.26; Ru 2.34 -0.69 1.26; Ru -0.83 2.62 0.00; Ru -0.02 -1.42 2.36; Ru -0.02 -1.41 -2.36; Ru -2.40 -0.69 1.25; Ru -2.41 -0.70 -1.25; Ru 1.51 -3.20 1.25; Ru 1.51 -3.20 -1.25; Ru 1.52 0.41 3.50; Ru 1.52 0.41 -3.50; Ru -3.16 1.84 -1.25; Ru -3.16 1.84 1.25; Ru -0.02 3.64 2.32; Ru -0.02 3.64 -2.32; Ru 3.85 -2.48 0.00; Ru 3.85 2.58 0.00; Ru 3.85 1.13 -2.33; Ru 3.85 1.13 2.34; Ru -0.83 -3.93 -2.33; Ru -0.84 -3.93 2.33; Ru 4.66 0.04 0.00; Ru -3.19 -3.21 1.25; Ru -3.19 -3.21 -1.25; Ru 2.31 -2.12 3.51; Ru 2.31 -2.12 -3.51; Ru -0.82 -0.31 4.63; Ru -0.82 -0.31 -4.63; Ru -2.38 -2.12 3.51; Ru -2.38 -2.12 -3.51; Ru -3.16 0.41 -3.51; Ru -3.16 0.41 3.51; Ru -0.01 -5.00 0.00; Ru 2.32 4.38 -1.25; Ru 2.32 4.39 1.25; Ru 2.31 2.94 3.51; Ru 2.31 2.94 -3.52; Ru -0.03 2.21 4.63; Ru -0.04 2.21 -4.63; Ru -2.38 2.94 3.51; Ru -2.38 2.94 -3.51; Ru 4.68 -1.40 2.33; Ru 4.68 -1.40 -2.33; Ru -0.04 -2.85 4.63; Ru -0.04 -2.85 -4.63; Ru 3.87 -0.31 4.63; Ru 3.87 -0.31 -4.63; Ru 1.52 -1.05 5.79; Ru 1.52 -1.05 -5.79; Ru -2.37 -5.72 1.25; Ru -2.37 -5.73 -1.25; Ru 4.66 3.66 2.34; Ru 4.66 3.66 -2.34; Ru 2.30 1.47 5.78; Ru 2.30 1.47 -5.79; Ru -2.38 1.48 5.79; Ru -2.38 1.48 -5.79; Ru -3.16 -4.64 3.51; Ru -3.16 -4.64 -3.51; Ru 1.52 5.46 3.51; Ru 1.52 5.46 -3.51; Ru -3.16 -1.05 5.79; Ru -3.16 -1.05 -5.79; Ru 4.66 5.10 0.00; Ru 4.64 2.21 -4.63; Ru 4.64 2.21 4.63; Ru -0.04 0.76 6.91; Ru -0.04 0.76 -6.91; Ru -0.82 -5.37 4.63; Ru -0.82 -5.37 -4.63; Ru -0.82 -1.76 6.91; Ru -0.82 -1.76 -6.91; Ru 2.30 -3.58 5.79; Ru 2.30 -3.58 -5.79; Ru 1.52 4.00 -5.78; Ru 1.52 4.00 5.78; Ru -2.38 -3.57 5.79; Ru -2.38 -3.58 -5.79; Ru 3.85 6.18 2.33; Ru 3.85 6.18 -2.33; Ru 3.87 4.74 4.63; Ru 3.87 4.74 -4.63; Ru -0.82 3.29 6.91; Ru -0.82 3.29 -6.91; Ru 3.86 -1.76 6.91; Ru 3.86 -1.76 -6.91; Ru -0.04 -4.28 6.91; Ru -0.04 -4.28 -6.91; Ru 4.65 0.76 6.91; Ru 4.64 0.76 -6.91; Ru 2.30 0.02 8.07; Ru 2.30 0.02 -8.07; Ru -2.38 0.02 8.07; Ru -2.38 0.02 -8.07; Ru 3.86 3.29 6.91; Ru 3.86 3.29 -6.91; Ru 1.52 -2.50 8.07; Ru 1.52 -2.50 -8.07; Ru 1.52 2.55 8.07; Ru 1.52 2.55 -8.07; Ru -3.16 -6.10 5.79; Ru -3.16 -6.10 -5.79; Ru -3.16 -2.50 -8.07; Ru -3.16 -2.50 8.07; Ru -3.16 2.55 8.07; Ru -3.16 2.55 -8.07; Ru -0.04 -0.70 9.19; Ru -0.04 -0.70 -9.19; Ru -0.82 1.83 9.19; Ru -0.83 1.83 -9.19; Ru -0.82 -3.22 9.19; Ru -0.82 -3.22 -9.19; Ru 4.65 7.26 -4.63; Ru 4.65 7.26 4.63; Ru -2.38 -5.02 8.07; Ru -2.38 -5.02 -8.07; Ru 2.30 5.07 -8.07; Ru 2.30 5.07 8.07; Ru 3.86 1.83 9.19; Ru 3.86 1.83 -9.19; Ru 4.65 5.81 6.91; Ru 4.65 5.81 -6.91; Ru -0.04 4.35 9.19; Ru -0.04 4.35 -9.19; Ru 4.65 -0.70 9.19; Ru 4.65 -0.70 -9.19; Ru 1.50 1.10 10.37; Ru 1.50 1.10 -10.37; Ru 2.32 -1.42 10.37; Ru 2.32 -1.42 -10.37; Ru -2.36 -1.42 10.37; Ru -2.36 -1.42 -10.37; Ru -3.18 1.10 10.37; Ru -3.18 1.10 -10.37; Ru 4.65 4.35 9.19; Ru 4.65 4.35 -9.19; Ru 1.50 -3.94 10.37; Ru 1.50 -3.94 -10.37; Ru 2.32 3.63 10.37; Ru 2.32 3.63 -10.37; Ru -2.36 3.63 10.37; Ru -2.36 3.63 -10.37; Ru -0.83 0.40 11.44; Ru -0.83 0.40 -11.44; Ru -3.18 -3.94 10.37; Ru -3.18 -3.94 -10.37; Ru -0.03 -2.13 11.44; Ru -0.03 -2.13 -11.44; Ru -0.03 2.92 11.44; Ru -0.03 2.92 -11.44; Ru 3.85 0.40 11.44; Ru 3.85 0.40 -11.44; Ru 3.86 6.88 9.19; Ru 3.86 6.88 -9.19; Ru -0.83 -4.65 11.44; Ru -0.83 -4.65 -11.44; Ru 4.66 -2.13 11.44; Ru 4.66 -2.13 -11.44; Ru 4.66 2.92 11.44; Ru 4.66 2.92 -11.44; Ru 1.50 -0.34 12.69; Ru 2.32 2.19 12.69; Ru -3.18 -0.34 12.69; Ru -2.36 2.19 12.69; Ru 2.32 -2.86 12.69; Ru -2.36 -2.86 12.69; Ru 3.85 5.44 11.44; Ru 3.85 5.44 -11.44; Ru 1.50 4.71 12.69; Ru -3.18 -5.38 12.69"}, "run_times": ["relaxations with the learned potential PET-MAD, which propose the guest's sites, 3 runs (96 to 176 atoms): 151 to 343 s each on 16 vCPUs (AMD EPYC).", "r²SCAN relaxation, 5 runs (96 to 176 atoms): 79 to 644 s each on 8 vCPUs (AMD EPYC).", "r²SCAN single point, with a search for lower electronic states, in the DFT code, 2 runs (96 atoms): 659 to 825 s each on 8 vCPUs (AMD EPYC).", "PBEsol stresses of the perfect crystal, for its lattice, in the DFT code (2 atoms): 13 s on 16 vCPUs (AMD EPYC).", "PBEsol single point, with a search for lower electronic states, in the DFT code, 2 runs (96 atoms): 295 to 528 s each on 8 vCPUs (AMD EPYC).", "RPBE stresses of the perfect crystal, for its lattice, in the DFT code (2 atoms): 13 s on 16 vCPUs (AMD EPYC).", "RPBE single point, with a search for lower electronic states, in the DFT code, 2 runs (96 atoms): 255 to 564 s each on 8 vCPUs (AMD EPYC).", "r²SCAN relaxation, 5 runs (176 atoms): 222 to 371 s each on 16 vCPUs (AMD EPYC).", "r²SCAN single point, with a search for lower electronic states, in the DFT code, 4 runs (176 atoms): 58 to 324 s each on one H200.", "r²SCAN single point, with a search for lower electronic states, in the DFT code, 4 runs (176 atoms): 1,712 to 2,300 s each on 16 vCPUs (AMD EPYC, Intel Xeon).", "PBEsol single point, with a search for lower electronic states, in the DFT code, 5 runs (176 atoms): 25 to 35 s each on one H200.", "RPBE single point, with a search for lower electronic states, in the DFT code, 5 runs (176 atoms): 26 to 41 s each on one H200.", "r²SCAN relaxation, in which at least one calculation stopped for want of memory: 288 s on 16 vCPUs (AMD EPYC).", "r²SCAN relaxation, 5 runs (176 atoms): 155 to 245 s each on one H200."]}